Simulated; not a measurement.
{"series": "Core-level shifts of N in silicon", "what_changes": "its site, its partner and the charge", "about": "These values are gathered from the members' own records, and the series may have further members that aren't given here. A pair of members is compared in the methods that have both. The methods disagree on it if two put it in opposite orders, each by more than any stated margin, and it's otherwise too close to tell if one is within that margin. Signs are counted likewise. A percentage is null where the mean size is within the margin. Agreement between methods doesn't show that they're right.", "quantities": [{"quantity": "its N 1s shift, against the line of N_Si(-1) in the same crystal, in eV", "methods_and_checks": ["Each is a ΔSCF shift in VASP, with a whole core hole, on r²SCAN's structure in a cell of 216 sites, and is positive for a higher binding energy. A small v is a vacancy. This method missed its lab check: r²SCAN's shifts of hosts' atoms were a mean 56% off those measured for the same bonds at surfaces, at interfaces and in films, mostly too large at charged defects and too small at neutral ones, and its shifts of guests were 89% off. That of Si–H in silicon had the wrong sign, and no metal's line was checked. With one k-point, atoms that should be alike beside a deep defect in silicon can differ in their places and shifts, and the most shifted of them is the one given. "], "members": [{"member": "Al_Si–N_Si(0)", "note": "The N has 3 Si at 1.97 Å and 1 Al at 2.12 Å. With the hole the lowest empty level lies only 0.15 eV in PBEsol above the highest filled one, at this k-point, and the far atoms feel only part of the charge that they do of a hole in the perfect crystal (72% in PBEsol). So some charge may have fallen towards that hole, or another final state may lie close by, and this shift is less sure.", "r²SCAN": 1.58, "HSE06": 1.64, "PBEsol": 1.41}, {"member": "As_Si–N_Si(0)", "note": "The N has 3 Si at 1.83 Å.", "r²SCAN": 0.44, "HSE06": 0.44, "PBEsol": 0.4}, {"member": "As_Si–N_i(0)", "note": "The N has 3 Si at 1.71 to 1.80 Å.", "r²SCAN": -0.6, "HSE06": -0.65, "PBEsol": -0.52}, {"member": "B_Si–N_Si(0)", "note": "The N has 3 Si at 1.84 Å.", "r²SCAN": 0.68, "HSE06": 0.69, "PBEsol": 0.58}, {"member": "Bi_Si–N_Si(0)", "note": "The N has 3 Si at 1.84 Å.", "r²SCAN": 0.4, "HSE06": 0.4, "PBEsol": 0.37}, {"member": "Bi_Si–N_i(+2)", "note": "The N has 3 Si at 1.71 to 1.78 Å.", "r²SCAN": 0.92, "HSE06": 0.98, "PBEsol": 0.81}, {"member": "Bi_Si–N_i(0)", "note": "The N has 3 Si at 1.72 to 1.77 Å.", "r²SCAN": -0.44, "HSE06": -0.5, "PBEsol": -0.37}, {"member": "C_Si–N_Si(-1)", "note": "The N has 3 Si at 1.83 Å.", "r²SCAN": 0.28, "HSE06": 0.3, "PBEsol": 0.21}, {"member": "C_Si–N_i(-1)", "note": "The N has 2 Si at 1.63 to 1.65 Å.", "r²SCAN": -2.31, "HSE06": -2.42, "PBEsol": -2.11}, {"member": "C_i–N_i(-1)", "note": "The N has 3 Si at 1.71 to 1.78 Å.", "r²SCAN": -0.68, "HSE06": -0.75, "PBEsol": -0.61}, {"member": "Ga_Si–N_Si(0)", "note": "The N has 3 Si at 1.87 to 1.88 Å.", "r²SCAN": 0.92, "HSE06": 0.95, "PBEsol": 0.82}, {"member": "Ge_Si–N_Si(+1)", "note": "The N has 3 Si at 1.97 Å and 1 Ge at 2.34 Å. With the hole the lowest empty level lies only 0.09 eV in r²SCAN above the highest filled one, at this k-point, and the far atoms feel only part of the charge that they do of a hole in the perfect crystal (51% in r²SCAN). So some charge may have fallen towards that hole, or another final state may lie close by, and this shift is less sure.", "r²SCAN": 1.76, "HSE06": 1.88}, {"member": "Ge_Si–N_Si(-1)", "note": "The N has 3 Si at 1.83 Å.", "r²SCAN": 0.0, "HSE06": 0.0, "PBEsol": 0.0}, {"member": "Ge_Si–N_i(+1)", "note": "The N has 3 Si at 1.70 to 1.78 Å.", "r²SCAN": 0.59, "HSE06": 0.64, "PBEsol": 0.5}, {"member": "Ge_Si–N_i(-1)", "note": "The N has 2 Si at 1.64 Å.", "r²SCAN": -2.41, "HSE06": -2.52, "PBEsol": -2.2}, {"member": "H_i–N_i(0)", "note": "The N has 1 H at 1.02 Å and 2 Si at 1.70 to 1.71 Å.", "r²SCAN": 0.03, "HSE06": -0.03, "PBEsol": -0.01}, {"member": "In_Si–N_Si(0)", "note": "The N has 3 Si at 1.91 to 1.92 Å and 1 In at 2.51 Å.", "r²SCAN": 1.2, "HSE06": 1.26, "PBEsol": 1.09}, {"member": "N_Si(+1)", "note": "The N has 4 Si at 2.02 to 2.03 Å. With the hole the lowest empty level lies only 0.07 eV in r²SCAN above the highest filled one, at this k-point, and the far atoms feel only part of the charge that they do of a hole in the perfect crystal (54% in r²SCAN). So some charge may have fallen towards that hole, or another final state may lie close by, and this shift is less sure.", "r²SCAN": 2.16, "HSE06": 2.26}, {"member": "N_Si–C_i(+1)", "note": "The N has 3 Si at 1.70 to 1.80 Å.", "r²SCAN": 0.79, "HSE06": 0.84, "PBEsol": 0.68}, {"member": "N_Si–C_i(-1)", "note": "The N has 3 Si at 1.76 to 1.78 Å.", "r²SCAN": -0.26, "HSE06": -0.31, "PBEsol": -0.21}, {"member": "N_Si–F_i(0)", "note": "The N has 3 Si at 1.82 to 1.84 Å and 1 F at 2.34 Å.", "r²SCAN": 0.29, "HSE06": 0.29, "PBEsol": 0.28}, {"member": "N_Si–H_i(0)", "note": "The N has 3 Si at 1.83 to 1.84 Å.", "r²SCAN": 0.52, "HSE06": 0.53, "PBEsol": 0.49}, {"member": "N_Si–N_Si(0)", "note": "The N has 3 Si at 1.83 Å.", "r²SCAN": 0.64, "HSE06": 0.64, "PBEsol": 0.57}, {"member": "N_Si–N_i(0)", "note": "The N has 3 Si at 1.77 to 1.82 Å.", "r²SCAN": 0.34, "HSE06": 0.33, "PBEsol": 0.31}, {"member": "N_Si–Ni_i(+1)", "note": "The N has 3 Si at 1.88 to 1.93 Å and 1 Ni at 1.93 Å. With the hole the lowest empty level lies only 0.17 eV in r²SCAN above the highest filled one, at this k-point, and the far atoms feel only part of the charge that they do of a hole in the perfect crystal (62% in r²SCAN). So some charge may have fallen towards that hole, or another final state may lie close by, and this shift is less sure.", "r²SCAN": 1.46, "HSE06": 1.58}, {"member": "N_Si–O_i(+1)", "note": "The N has 4 Si at 1.93 to 2.08 Å. With the hole the lowest empty level lies only 0.16 eV in r²SCAN and 0.05 eV in PBEsol above the highest filled one, at this k-point, and the far atoms feel only part of the charge that they do of a hole in the perfect crystal (59% in PBEsol). So some charge may have fallen towards that hole, or another final state may lie close by, and this shift is less sure.", "r²SCAN": 2.08, "HSE06": 2.17, "PBEsol": 1.88}, {"member": "N_Si–O_i(-1)", "note": "The N has 3 Si at 1.78 to 1.84 Å.", "r²SCAN": -0.04, "HSE06": -0.04, "PBEsol": -0.03}, {"member": "N_Si–Pt_Si(+1)", "note": "The N has 3 Si at 1.90 Å and 1 Pt at 2.43 Å.", "r²SCAN": 1.42, "HSE06": 1.48, "PBEsol": 1.32}, {"member": "N_Si–S_Si(+1)", "note": "The N has 3 Si at 1.83 to 1.84 Å.", "r²SCAN": 0.81, "HSE06": 0.82, "PBEsol": 0.74}, {"member": "N_Si–Sb_Si(0)", "note": "The N has 3 Si at 1.83 to 1.84 Å.", "r²SCAN": 0.36, "HSE06": 0.36, "PBEsol": 0.33}, {"member": "N_Si–Se_Si(+1)", "note": "The N has 3 Si at 1.83 to 1.84 Å.", "r²SCAN": 0.78, "HSE06": 0.79, "PBEsol": 0.73}, {"member": "N_Si–Sn_Si(+1)", "note": "The N has 3 Si at 1.96 Å and 1 Sn at 2.41 Å. With the hole the lowest empty level lies only 0.14 eV in r²SCAN above the highest filled one, at this k-point, and the far atoms feel only part of the charge that they do of a hole in the perfect crystal (65% in r²SCAN). So some charge may have fallen towards that hole, or another final state may lie close by, and this shift is less sure.", "r²SCAN": 1.72, "HSE06": 1.82}, {"member": "N_Si–Sn_Si(-1)", "note": "The N has 3 Si at 1.83 to 1.84 Å.", "r²SCAN": -0.11, "HSE06": -0.11, "PBEsol": -0.08}, {"member": "N_Si–Te_Si(+1)", "note": "The N has 3 Si at 1.83 to 1.84 Å.", "r²SCAN": 0.73, "HSE06": 0.75, "PBEsol": 0.69}, {"member": "N_Si–Zn_Si(-1)", "note": "The N has 3 Si at 1.86 Å.", "r²SCAN": 0.58, "HSE06": 0.6, "PBEsol": 0.49}, {"member": "N_Si–v_Si(+1)", "note": "The N has 3 Si at 1.84 Å.", "r²SCAN": 0.84, "HSE06": 0.85, "PBEsol": 0.75}, {"member": "N_i(+1)", "note": "The N has 3 Si at 1.70 to 1.78 Å.", "r²SCAN": 0.59, "HSE06": 0.65, "PBEsol": 0.5}, {"member": "N_i(-1)", "note": "The N has 2 Si at 1.64 Å.", "r²SCAN": -2.44, "HSE06": -2.54, "PBEsol": -2.22}, {"member": "N_i–N_i(0)", "note": "The N has 3 Si at 1.73 to 1.76 Å.", "r²SCAN": -0.11, "HSE06": -0.14, "PBEsol": -0.09}, {"member": "N_i–O_i(+1)", "note": "The N has 3 Si at 1.72 to 1.75 Å.", "r²SCAN": 0.58, "HSE06": 0.57, "PBEsol": 0.53}, {"member": "N_i–O_i(-1)", "note": "The N has 3 Si at 1.72 to 1.76 Å.", "r²SCAN": -0.42, "HSE06": -0.48, "PBEsol": -0.36}, {"member": "S_Si–N_i(+1)", "note": "The N has 3 Si at 1.71 to 1.76 Å.", "r²SCAN": -0.17, "HSE06": -0.22, "PBEsol": -0.14}, {"member": "Sb_Si–N_i(+2)", "note": "The N has 3 Si at 1.70 to 1.79 Å.", "r²SCAN": 0.94, "HSE06": 1.01, "PBEsol": 0.83}, {"member": "Sb_Si–N_i(0)", "note": "The N has 3 Si at 1.71 to 1.79 Å.", "r²SCAN": -0.56, "HSE06": -0.63, "PBEsol": -0.49}, {"member": "Se_Si–N_i(+1)", "note": "The N has 3 Si at 1.71 to 1.76 Å.", "r²SCAN": -0.17, "HSE06": -0.22, "PBEsol": -0.13}, {"member": "Sn_Si–N_i(+1)", "note": "The N has 3 Si at 1.71 to 1.76 Å.", "r²SCAN": 0.56, "HSE06": 0.58, "PBEsol": 0.49}, {"member": "Sn_Si–N_i(-1)", "note": "The N has 3 Si at 1.74 to 1.76 Å.", "r²SCAN": -0.36, "HSE06": -0.42, "PBEsol": -0.31}, {"member": "Te_Si–N_i(+1)", "note": "The N has 3 Si at 1.71 to 1.76 Å.", "r²SCAN": -0.18, "HSE06": -0.23, "PBEsol": -0.13}], "agreement": {"margin": 0.1, "all methods": {"on_each_member's_sign": {"agree": 43, "disagree": 0, "too_close_to_tell": 5}, "on_each_pair's_order": {"agree": 1018, "disagree": 0, "too_close_to_tell": 110}}, "HSE06 against r²SCAN": {"on_each_member's_sign": {"agree": 45, "disagree": 0, "too_close_to_tell": 3}, "on_each_pair's_order": {"agree": 1039, "disagree": 0, "too_close_to_tell": 89}, "mean_difference": 0.00333, "mean_absolute_difference_as_percent_of_the_mean_size": 5.6, "mean_absolute_difference_in_changes_between_members_as_percent_of_their_mean_size": 6.2}, "PBEsol against r²SCAN": {"on_each_member's_sign": {"agree": 39, "disagree": 0, "too_close_to_tell": 5}, "on_each_pair's_order": {"agree": 842, "disagree": 0, "too_close_to_tell": 104}, "mean_difference": -0.0191, "mean_absolute_difference_as_percent_of_the_mean_size": 10.8, "mean_absolute_difference_in_changes_between_members_as_percent_of_their_mean_size": 10.5}}}]}